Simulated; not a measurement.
{"series": "Local modes of an interstitial atom in β-Ga₂O₃", "what_changes": "the atom, with its charge", "about": "These values are gathered from the members' own records, and the series may have further members that aren't given here. A pair of members is compared in the methods that have both. The methods disagree on it if two put it in opposite orders, each by more than any stated margin, and it's otherwise too close to tell if one is within that margin. Signs are counted likewise. A percentage is null where the mean size is within the margin. Agreement between methods doesn't show that they're right.", "quantities": [{"quantity": "the harmonic wavenumber of the highest local vibrational mode of the defect's light atoms and their neighbours, in cm⁻¹", "methods_and_checks": [{"for": ["H_i(+1)"], "about": "Plane-wave PAW DFT in VASP, by finite displacements, in cells of 64 to 224 sites. Each method relaxes the defect itself, on one fixed lattice. A mode counts as local only outside the host's phonon bands, so a defect with none may still vibrate faster than one whose mode lies in a gap between them. Another method's value is for the mode that is highest in r²SCAN, though it may not be that method's own highest. It's r²SCAN's value times their ratio, which may be from a smaller cell or fewer k-points. A small v is a vacancy. For modes of H, r²SCAN passed a check against 43 measured lines, mostly stretches, in Si, Ge, III–V and II–VI compounds and oxides. Taking the anharmonic fundamental where one is given, it was 3.3% off on average and 12% at worst, and its changes between defects in one host were 15% off, with the right sign in all 61 that were over 3%. Ten of those stretches have only a harmonic value, which was 5% too high on average. With the same anharmonic shifts, HSE06 was about 4% off (mostly too high), PBEsol 6% (mostly too low) and RPBE 3%."}, {"for": ["Li_i(+1)", "C_i(+2)", "C_i(+4)", "C_i(0)", "N_i(+2)", "N_i(-1)", "N_i(0)", "O_i(+1)", "O_i(-2)", "O_i(0)"], "about": "Plane-wave PAW DFT in VASP, by finite displacements, in cells of 64 to 224 sites. Each method relaxes the defect itself, on one fixed lattice. A mode counts as local only outside the host's phonon bands, so a defect with none may still vibrate faster than one whose mode lies in a gap between them. Another method's value is for the mode that is highest in r²SCAN, though it may not be that method's own highest. It's r²SCAN's value times their ratio, which may be from a smaller cell or fewer k-points. A small v is a vacancy. For modes of heavier atoms, r²SCAN passed a check against 45 measured lines in semiconductors, with none in an oxide. It found no mode for one. Its harmonic values of the rest were 2.0% off on average and 9% at worst, and its changes between defects in one host were 8% off, with the right sign in 269 of the 270 that were over 3%. HSE06 was about 2% off, and PBEsol and RPBE 3 to 4% too low."}], "members": [{"member": "H_i(+1)", "note": "In r²SCAN it lies 152% above the host's phonon bands. The light atom with the largest share is H (91%), which is nearest to O at 1.06 Å.", "r²SCAN": 2036.0, "HSE06": 2148.0, "PBEsol": 1279.0, "RPBE": 1962.0}, {"member": "Li_i(+1)", "note": "In r²SCAN it lies 8% above the host's phonon bands. The light atom with the largest share is Li (77%), which is nearest to O at 1.74 Å and O at 1.83 Å.", "r²SCAN": 870.0, "HSE06": 859.0, "PBEsol": 843.0, "RPBE": 880.0}, {"member": "C_i(+2)", "note": "In r²SCAN it lies 83% above the host's phonon bands. The light atom with the largest share is C (61%), which is nearest to O at 1.26 Å and O at 1.31 Å.", "r²SCAN": 1480.0, "HSE06": 1520.0, "PBEsol": 1461.0, "RPBE": 1459.0}, {"member": "C_i(+4)", "note": "In r²SCAN it lies 77% above the host's phonon bands. The light atom with the largest share is C (74%), which is nearest to O at 1.29 Å and O at 1.29 Å.", "r²SCAN": 1432.0, "HSE06": 1480.0, "PBEsol": 1417.0, "RPBE": 1495.0}, {"member": "C_i(0)", "note": "In r²SCAN it lies 91% above the host's phonon bands. The light atom with the largest share is C (56%), which is nearest to O at 1.25 Å and Ga at 1.94 Å.", "r²SCAN": 1543.0, "HSE06": 1611.0, "PBEsol": 1525.0, "RPBE": 1509.0}, {"member": "N_i(+2)", "note": "In r²SCAN it lies 58% above the host's phonon bands. The light atom with the largest share is N (59%), which is nearest to O at 1.30 Å and O at 1.39 Å.", "r²SCAN": 1281.0, "HSE06": 1345.0, "PBEsol": 1265.0, "RPBE": 1224.0}, {"member": "N_i(-1)", "note": "In r²SCAN it lies 27% above the host's phonon bands. The light atom with the largest share is N (42%), which is nearest to O at 1.43 Å and Ga at 1.91 Å.", "r²SCAN": 1024.0, "HSE06": 1089.0, "PBEsol": 1028.0, "RPBE": 1020.0}, {"member": "N_i(0)", "note": "In r²SCAN it lies 55% above the host's phonon bands. The light atom with the largest share is N (52%), which is nearest to O at 1.33 Å and Ga at 1.89 Å.", "r²SCAN": 1252.0, "HSE06": 1339.0, "PBEsol": 1250.0, "RPBE": 1231.0}, {"member": "O_i(+1)", "note": "In r²SCAN it lies 43% above the host's phonon bands. The light atom with the largest share is O (50%), which is nearest to O at 1.34 Å and Ga at 2.00 Å.", "r²SCAN": 1153.0, "HSE06": 1327.0, "PBEsol": 1104.0, "RPBE": 1094.0}, {"member": "O_i(-2)", "note": "In r²SCAN no such mode was found. It probably has at least one mode outside the host's bands that wasn't calculated, and so isn't listed."}, {"member": "O_i(0)", "note": "In r²SCAN it lies 25% above the host's phonon bands. The light atom with the largest share is O (52%), which is nearest to O at 1.45 Å and Ga at 1.91 Å.", "r²SCAN": 1013.0, "HSE06": 1101.0, "PBEsol": 994.0, "RPBE": 980.0}], "agreement": {"margin": 10.0, "all methods": {"on_each_member's_sign": {"agree": 10, "disagree": 0}, "on_each_pair's_order": {"agree": 39, "disagree": 5, "too_close_to_tell": 1}}, "HSE06 against r²SCAN": {"on_each_member's_sign": {"agree": 10, "disagree": 0}, "on_each_pair's_order": {"agree": 43, "disagree": 1, "too_close_to_tell": 1}, "mean_difference": 73.5, "mean_absolute_difference_as_percent_of_the_mean_size": 5.8, "mean_absolute_difference_in_changes_between_members_as_percent_of_their_mean_size": 14.1}, "PBEsol against r²SCAN": {"on_each_member's_sign": {"agree": 10, "disagree": 0}, "on_each_pair's_order": {"agree": 42, "disagree": 3}, "mean_difference": -91.8, "mean_absolute_difference_as_percent_of_the_mean_size": 7.1, "mean_absolute_difference_in_changes_between_members_as_percent_of_their_mean_size": 41.8}, "RPBE against r²SCAN": {"on_each_member's_sign": {"agree": 10, "disagree": 0}, "on_each_pair's_order": {"agree": 43, "disagree": 1, "too_close_to_tell": 1}, "mean_difference": -23.0, "mean_absolute_difference_as_percent_of_the_mean_size": 2.9, "mean_absolute_difference_in_changes_between_members_as_percent_of_their_mean_size": 11.7}}}]}